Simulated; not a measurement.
{"title": "Diffusion of Co through IrSi, as an interstitial", "series": ["Co in silicides, between the sites", "Guests in IrSi, between the sites"], "method": "Plane-wave PAW DFT in our DFT code, in a neutral periodic cell of the ideal crystal, of fixed size, at 0 K, with no zero-point energy or spin–orbit coupling. The learned potential PET-OMat-S 1.0 proposed starting structures, and gives none of the values. r²SCAN relaxed them with quicker settings: a 2×2×2 k-mesh, a smearing of 0.2 eV, coarser grids, larger cores for a host's late metals, and plane waves that fade out around 390 eV. r²SCAN's energies are single points at those structures, on a 6×6×5 mesh (interpolated from a coarser one) with that cutoff at 570 eV and a search for lower electronic and magnetic states, and are extrapolated from a smearing of 0.1 eV to none. PBEsol, RPBE and optB86b-vdW gave single points on the coarse mesh, with spin only where r²SCAN has moments and with those structures stretched to each one's own lattice, and take r²SCAN's correction for the mesh.", "search": "The potential found 10 forms and tried 44 paths between them. r²SCAN then made 16 relaxations, screened the saddles that could matter by single points, and made 8 climbing-image elastic bands, from bent starts. No saddle's vibrations were calculated. The search lets the guest push out a host atom that stays near, but adds no other defect to the ideal crystal. This is diffusion through the perfect lattice, while in a real film grain boundaries are often much faster.", "definitions": "The migration barrier is the highest saddle of the lowest path found on which the guest can travel without end, over the defect's lowest form. The highest saddle over the guest's own element is the solution energy plus the barrier. The guest comes from hexagonal close-packed Co, whose atoms' moments, in μB, are 1.8 in r²SCAN, 1.6 in PBEsol, 1.6 in RPBE and 1.6 in optB86b-vdW. A relaxation volume is by how much the defect would swell the crystal at a fixed shape (which the bulk modulus also assumes), and directions are on the conventional cell's three axes.", "known_errors": "Interstitials' barriers in compounds haven't been checked against measurements. In tests, a final mesh 1.6 times as dense moved 9 barriers by 0.01 eV on average (0.4% of their size, and 0.03 eV at most), and 21 vacancies' formation energies by 0.03 eV on average (1.4% of their size, and 0.13 eV at most). Cells of twice the size moved 14 barriers by 0.09 eV on average (3.0% of their size, and 0.39 eV at most), and 12 vacancies' formation energies by 0.07 eV on average (2.3% of their size, and 0.29 eV at most). VASP in our DFT code's place moved 7 barriers by 0.01 eV on average (0.3% of their size, and 0.02 eV at most), and 4 vacancies' formation energies by 0.01 eV on average (0.3% of their size, and 0.02 eV at most). The search can miss a lower path or form. Of 53 routes that a test searched again, twice as hard and with other potentials, 4 ended with a saddle or a resting form over 0.1 eV lower, and 2 with one that much higher, by up to 23% of the barrier. ", "host": {"name": "IrSi", "structure": "MnP type", "space_group": "Pnma (62)", "r²SCAN lattice constants, Å": [5.54, 3.259, 6.265], "r²SCAN bulk modulus, GPa": 242, "supercell": "96 sites, at least 11.61 Å from their images", "formation energy, eV per atom": {"r²SCAN": -0.73, "PBEsol": -0.73, "RPBE": -0.66, "optB86b-vdW": -0.65}, "r²SCAN mean Bader charges, e": {"Ir": -1.32, "Si": 1.32}, "r²SCAN chemical potentials, in eV from the pure elements'": {"Ir-rich": {"Ir": 0.0, "Si": -1.46}, "Si-rich": {"Ir": -1.46, "Si": 0.0}}}, "values": {"migration barrier, eV": {"r²SCAN": 2.01, "PBEsol": 2.34, "RPBE": 2.12, "optB86b-vdW": 2.37}, "solution energy, eV": {"r²SCAN": 1.07, "PBEsol": 0.78, "RPBE": 0.85, "optB86b-vdW": 0.72}, "highest saddle over the guest's own element, eV": {"r²SCAN": 3.07, "PBEsol": 3.12, "RPBE": 2.98, "optB86b-vdW": 3.09}, "directions": "That barrier is for travel along [0 1 0] or any equivalent.", "migration barrier within the (1 0 0) plane or any equivalent, eV": {"r²SCAN": 2.22, "PBEsol": 2.97, "RPBE": 2.5, "optB86b-vdW": 2.81}, "migration barrier in all three dimensions, eV": {"r²SCAN": 2.33, "PBEsol": 2.97, "RPBE": 2.5, "optB86b-vdW": 2.81}, "agreement": "r²SCAN, PBEsol, RPBE and optB86b-vdW put the migration barrier from 2.01 to 2.37 eV, a spread of 18% of r²SCAN's value."}, "rates": {"about": "Each is log₁₀ of a rate in s⁻¹, as ν exp(−E/kT) with that functional's energy. ν is 5.9 THz, the frequency in a sine-shaped well of the limiting hop's r²SCAN height, length and mass. That leaves out the entropy and the number of equivalent hops, which can add two or more decades, and an error of 0.1 eV is 0.75 decades at 400 °C.", "one interstitial's passages over the highest saddle": {"100 °C": {"r²SCAN": -14.3, "PBEsol": -18.8, "RPBE": -15.9, "optB86b-vdW": -19.2}, "400 °C": {"r²SCAN": -2.3, "PBEsol": -4.7, "RPBE": -3.1, "optB86b-vdW": -5.0}, "800 °C": {"r²SCAN": 3.3, "PBEsol": 1.8, "RPBE": 2.8, "optB86b-vdW": 1.7}}}, "the lowest form, in r²SCAN": {"form": "The guest lies off the sites, 1.9 Å from the nearest.", "guest's nearest atoms' distances, Å": {"Si": [2.16, 2.16, 2.21, 2.25], "Ir": [2.54, 2.55, 2.55, 2.58, 2.58, 2.67]}, "guest's Bader charge, e": -0.6, "guest's Bader volume, Å³": 10.4, "guest's moment, μB": 0.77, "relaxation volume, Å³": 9.8, "atoms around the guest (x y z from it, Å)": "Si 0.09 -1.86 -1.09; Si 0.09 1.86 -1.09; Si 2.21 0.00 -0.06; Si -0.68 0.00 2.14; Ir -1.67 0.00 -1.91; Ir 1.09 1.90 1.31; Ir 1.09 -1.90 1.31; Ir -1.66 -1.84 0.72; Ir -1.66 1.84 0.72; Ir 1.06 0.00 -2.45; Si -3.33 0.00 -0.14"}, "the highest saddle, in r²SCAN": {"on a hop in which": "the guest moves 1.79 Å and an atom of Si moves 1.74 Å", "guest's nearest atoms' distances, Å": {"Si": [2.18, 2.21, 2.7, 2.82], "Ir": [2.42, 2.5, 2.63, 2.64]}, "guest's Bader charge, e": -0.03, "guest's Bader volume, Å³": 11.4, "guest's moment, μB": 1.55, "relaxation volume, Å³": 12.7, "atoms around the guest (x y z from it, Å)": "Si -0.31 -0.62 -2.07; Si 1.96 0.95 0.37; Ir 0.87 -0.80 2.12; Ir -1.98 -0.72 1.34; Ir 0.89 1.38 -2.05; Ir -1.90 1.13 -1.45; Si -0.16 2.67 -0.39; Si 1.80 -2.15 0.32; Si -0.86 0.91 2.77; Ir 0.86 2.56 1.82; Ir 0.91 -2.54 -1.91; Ir -1.86 -2.37 -1.42; Ir -1.91 2.45 1.26"}, "path": {"about": "Energies here are r²SCAN's with the quicker settings, over form A, which is the lowest with the final ones. These hops can be repeated without end, and each round advances the guest by 3.26 Å along [0 1 0] on average.", "forms": {"A": {"energy, eV": 0.0, "form": "The guest lies off the sites, 1.9 Å from the nearest."}, "B": {"energy, eV": 1.73, "form": "The guest is on a site of Si, 0.33 Å from its centre. An atom of Si lies off the sites, 2.15 Å from the guest."}}, "hops": [{"from": "A", "to": "B", "in which": "the guest moves 1.79 Å and an atom of Si moves 1.74 Å", "top, eV": 2.0}, {"from": "B", "to": "A", "in which": "the guest moves 1.79 Å and an atom of Si moves 1.74 Å", "top, eV": 2.0}]}, "run_times": ["r²SCAN relaxation of the perfect supercell, in our DFT code (96 atoms): 40 s on 16 vCPUs (AMD EPYC).", "r²SCAN single points at the full cutoff, on the fine mesh with a search for lower electronic states, and on the coarse mesh, in our DFT code, 6 runs (96 to 97 atoms): 30 to 45 s each on one H100.", "single points in PBEsol, RPBE, optB86b-vdW, in our DFT code, 2 runs (96 to 97 atoms): 12 to 117 s each on one H100.", "relaxations of a reference crystal or molecule in each functional, in our DFT code, 8 runs (1 to 8 atoms): 8 to 105 s each on 8 vCPUs (AMD EPYC).", "a search for forms and paths with the learned potential PET-OMat-S 1.0, which only proposes structures, 2 runs (97 atoms): 421 to 578 s each on 8 vCPUs (Intel Xeon).", "a stretch of the search for the lowest path, which is many r²SCAN relaxations and elastic bands, in our DFT code (97 atoms): 510 s on one H100."]}